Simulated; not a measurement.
{"series": "Paramagnetic Ir as an interstitial, at the charge +1, with S = 1", "what_changes": "the host or the site, and with them perhaps the atom that holds the spin", "about": "These values are gathered from the members' own records, and the series may have further members that aren't given here. A pair of members is compared in the methods that have both. The methods disagree on it if two put it in opposite orders, each by more than any stated margin, and it's otherwise too close to tell if one is within that margin. Signs are counted likewise. A percentage is null where the mean size is within the margin. Agreement between methods doesn't show that they're right.", "quantities": [{"quantity": "the isotropic hyperfine coupling of ¹⁹³Ir, in MHz", "methods_and_checks": ["These are calculated by DFT in VASP, in HSE06, a dielectric-dependent PBE0, r²SCAN and PBEsol, all at HSE06's static structure, with no spin–orbit coupling. Even in the hybrids, a small isotropic part can be off by tens of per cent or more for that reason, as each record's tests on radicals show. Each cell has one k-point. For the same spin density a coupling goes as 1/S. Against measured couplings, HSE06's median error in size was 7% for nuclei other than transition-metal guests' own, which passed our check, and 39% for those, which missed it: d³ and d⁵ ions were too small, and the d⁷ and d⁸ ions of Co, Ni and Cu too large."], "members": [{"member": "Ir_i(+1) in zinc-blende GaAs", "note": "another state is close; its own record has a further note; the PAW file's error in its metal's a is large", "HSE06": -34.4, "DD-PBE0": -24.3, "PBEsol": -11.2}, {"member": "Ir_i(+1) in α-quartz SiO₂", "note": "the PAW file's error in its metal's a is large", "HSE06": 431.0, "DD-PBE0": 397.0, "PBEsol": 464.0}, {"member": "Ir_i(+1) in β-Si₃N₄", "note": "the PAW file's error in its metal's a is large", "HSE06": -161.0, "DD-PBE0": -171.0, "PBEsol": -95.5}], "agreement": {"margin": 1.0, "all methods": {"on_each_member's_sign": {"agree": 3, "disagree": 0}, "on_each_pair's_order": {"agree": 3, "disagree": 0}}, "DD-PBE0 against HSE06": {"on_each_member's_sign": {"agree": 3, "disagree": 0}, "on_each_pair's_order": {"agree": 3, "disagree": 0}, "mean_difference": -11.3, "mean_absolute_difference_as_percent_of_the_mean_size": 8.6, "mean_absolute_difference_in_changes_between_members_as_percent_of_their_mean_size": 7.4}, "PBEsol against HSE06": {"on_each_member's_sign": {"agree": 3, "disagree": 0}, "on_each_pair's_order": {"agree": 3, "disagree": 0}, "mean_difference": 40.6, "mean_absolute_difference_as_percent_of_the_mean_size": 19.4, "mean_absolute_difference_in_changes_between_members_as_percent_of_their_mean_size": 7.1}}}, {"quantity": "the net spin in the space that is nearer to the guest than to any other atom, in electrons", "methods_and_checks": ["These are calculated by DFT in VASP, in HSE06, a dielectric-dependent PBE0, r²SCAN and PBEsol, all at HSE06's static structure, with no spin–orbit coupling. Even in the hybrids, a small isotropic part can be off by tens of per cent or more for that reason, as each record's tests on radicals show. Each cell has one k-point. For the same spin density a coupling goes as 1/S. Against measured couplings, HSE06's median error in size was 7% for nuclei other than transition-metal guests' own, which passed our check, and 39% for those, which missed it: d³ and d⁵ ions were too small, and the d⁷ and d⁸ ions of Co, Ni and Cu too large."], "members": [{"member": "Ir_i(+1) in zinc-blende GaAs", "note": "another state is close; its own record has a further note; the PAW file's error in its metal's a is large", "HSE06": 0.999, "DD-PBE0": 0.87, "r²SCAN": 0.921, "PBEsol": 0.762}, {"member": "Ir_i(+1) in α-quartz SiO₂", "note": "the PAW file's error in its metal's a is large", "HSE06": 1.693, "DD-PBE0": 1.725, "r²SCAN": 1.667, "PBEsol": 1.609}, {"member": "Ir_i(+1) in β-Si₃N₄", "note": "the PAW file's error in its metal's a is large", "HSE06": 1.568, "DD-PBE0": 1.569, "r²SCAN": 1.532, "PBEsol": 1.444}], "agreement": {"margin": 0.02, "all methods": {"on_each_member's_sign": {"agree": 3, "disagree": 0}, "on_each_pair's_order": {"agree": 3, "disagree": 0}}, "DD-PBE0 against HSE06": {"on_each_member's_sign": {"agree": 3, "disagree": 0}, "on_each_pair's_order": {"agree": 3, "disagree": 0}, "mean_difference": -0.032, "mean_absolute_difference_as_percent_of_the_mean_size": 3.8, "mean_absolute_difference_in_changes_between_members_as_percent_of_their_mean_size": 23.2}, "r²SCAN against HSE06": {"on_each_member's_sign": {"agree": 3, "disagree": 0}, "on_each_pair's_order": {"agree": 3, "disagree": 0}, "mean_difference": -0.0467, "mean_absolute_difference_as_percent_of_the_mean_size": 3.3, "mean_absolute_difference_in_changes_between_members_as_percent_of_their_mean_size": 7.5}, "PBEsol against HSE06": {"on_each_member's_sign": {"agree": 3, "disagree": 0}, "on_each_pair's_order": {"agree": 3, "disagree": 0}, "mean_difference": -0.148, "mean_absolute_difference_as_percent_of_the_mean_size": 10.4, "mean_absolute_difference_in_changes_between_members_as_percent_of_their_mean_size": 22.0}}}]}